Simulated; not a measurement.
{"series": "Thermal ALD on tetragonal WSi₂(112) from WCl6", "what_changes": "the co-reactant", "about": "These values are gathered from the members' own records, and the series may have further members that aren't given here. A pair of members is compared in the methods that have both. The methods disagree on it if two put it in opposite orders, each by more than any stated margin, and it's otherwise too close to tell if one is within that margin. Signs are counted likewise. A percentage is null where the mean size is within the margin. Agreement between methods doesn't show that they're right.", "quantities": [{"quantity": "the lowest temperature at which the film grows, limited or not, in K", "methods_and_checks": ["Our own mean-field simulations of thermal ALD on one face of the film, every 25 °C from 50 to 650 °C, with rate constants from plane-wave DFT: rev-vdW-DF2's structures and vibrations, and each functional's single points. Doses are 10 Pa of the precursor for 2 s and 100 Pa of each co-reactant for 10 s. optB88-vdW is close kin to rev-vdW-DF2, and RPBE has no dispersion, which can give a molecule a false barrier to landing. The model has only the film's own surface and buries free carbon only where a quantity says so, so it can miss the decomposition that ends a real window. It assumes that by-products never return, so that an uphill cycle can run, that a dose of Si or B limits itself, and that just one layer of a compound film can react in a cycle, and mixes freely. It also assumes that H and a co-reactant's own species don't crowd the precursor's, though in DFT's layers they do. Many windows rest on that, so a note gives rev-vdW-DF2's value with shared crowding where it differs. Each cycle has its own list of steps, whose choice can change a carbon-bearing precursor's growth hundreds of times, and decide whether there is any. A full layer can jam, since a step's products need their whole size in it, which can give a false lack of growth. Growth can be very sensitive to those sizes: making one residue 7% smaller cut one cycle's a hundredfold, and giving fragments that differ only in H their own sizes, in place of one, moved some onsets by over 200 K, in several functionals alike. Growth counts as the film's where it's near its composition, the precursor doesn't go on depositing with its residues, and no one foreign solid stays favoured, with over one atom a nm² of its foreign elements on the face, through all the doses (in unlimited growth, the precursor's) of the last cycle, or of most of the last ones where they swing. One usually is after some dose, so a real film may be impure. Growth doesn't count as self-limited where a longer dose of the precursor, or of a co-reactant with Al or Zn, was found to raise the deposit steeply, to several layers. All four functionals put every checked deposition from a halide, a carbonyl or RuO4 too far uphill, by about half of its enthalpy's mean size, so a lack of growth, or etching, may be false even where they agree. This model missed our pass mark against published processes (70% of each outcome right, and temperatures within 50 K, better than guessing their median and 75% in order). So did an earlier version, whose cases guided its changes. It ran at its own doses, on flat faces, and is fitted to no case, but wasn't built blind to any. Growth counted, self-limited or not, at any temperature that the paper tried, unless one foreign solid stayed favoured. The figures are rev-vdW-DF2's. Its new cases are too few for a pass. Of 6 processes that grew the metal, it grew it in 3, but all of those are just old cases with one more dose. In 6 that grew an oxide or a nitride, it grew no metal, but nothing else either. For 7 precursors, its temperatures of decomposition were a mean 219 K from the published ones (42% of the absolute temperature; +162 K with its sign), or 120 K (23%; +40 K) if their carbon can become graphite, against 85 K for guessing their median. Many of the published ones are only upper bounds, and one is disputed. On the old cases, which are no test of the changes, it grew the metal in 19 of the 24 that did (RPBE in 4, and rev-vdW-DF2 in 2 if every adsorbate crowds every other), and wrongly in 3 of the 11 that didn't. It was off by 78 K (16%; +58 K) in 18 lowest reported temperatures of growth, against 47 K for guessing, and by 267 K (50%; +255 K) in 8 of decomposition, or 126 K (24%; +37 K) with graphite, against 86 K. Temperatures outside 50 to 650 °C count as those ends, and without graphite 9 of the 15 precursors didn't decompose below 650 °C. Most of the processes that grew the metal burn the ligands of Ru, Rh or Ir, and none confirms the model's growth from a chloride, or of a silicide or an aluminide. The model also missed our pass mark on published processes for Co, Cu, Ni, Pt, W and four nitrides, with no silicide or aluminide among them. They were listed beforehand, but the model was then changed after runs on closely related cycles, and a few weren't calculated. In rev-vdW-DF2 it grew the metal in 13 of 15 that did (7 if every adsorbate crowds every other, and 4 in RPBE), though two of those were only a Cu precursor's own decomposition. The count stayed at 13 until more of nitrogen's steps were added, which made it 14, but that came after these results had been seen, so the gain is no test. It grew the metal in just 2 of 12 more that had been set aside as poorer tests. It grew a conducting nitride in 2 of 10 that did, and only from 450 °C. Of 28 that gave an oxide, another nitride or nothing, it wrongly grew the conductor in 11 (4 with that crowding), and nothing in 14. With O₂ or O₃ as the only co-reactant, all 12 processes of Co, Cu, Ni and W really gave oxides, but it gave the metal in 7. It was off by a mean 122 K (23% of the absolute temperature; +89 K with its sign) in 11 lowest reported temperatures of growth, most of all on the nitrides, against 79 K for guessing their median. In 11 temperatures of decomposition, many only bounds and none on Cu or Ni, it was off by 264 K (51%; +264 K), or 135 K (26%; +84 K) with graphite, against 66 K. Those figures count as 650 °C the 2 that didn't grow below that, and the 7 that didn't decompose (1 with graphite)."], "members": [{"member": "Si2H6", "note": "None up to 923 K in RPBE. With shared crowding, none. At 325 °C rev-vdW-DF2 favours solid WCl3 after WCl6, by 0.14 eV an atom. The model keeps such atoms on top, for another dose to remove, so a real film may be less pure, or that solid. Up to 400 °C the film is etched as WCl5 in only some functionals (325 °C in RPBE), so that may be their error. Up to 400 °C the film is etched as WCl4 in only some functionals (350 to 400 °C in RPBE), so that may be their error. Whether the film grows up to 400 °C in rev-vdW-DF2 is reversed if a metal atom can join or leave the film with one halogen, as at a kink. In rev-vdW-DF2 at 225 to 400 °C a dose converts or removes nearly all of the main solid in the one layer within reach, so with a deeper reach it might go on. Near or below the simulated amounts of Cl* and Si*, DFT's layers rebuild the face or react, so their saturation is unsure, and a real face may go on reacting.", "rev-vdW-DF2": 523.0, "r²SCAN+rVV10": 673.0, "optB88-vdW": 548.0}, {"member": "Si3H8", "note": "None up to 923 K in r²SCAN+rVV10 and RPBE. With shared crowding, none. At 350 °C rev-vdW-DF2 favours solid WCl3 after WCl6, by 0.12 eV an atom. The model keeps such atoms on top, for another dose to remove, so a real film may be less pure, or that solid. Up to 400 °C the film is etched as WCl5 in only some functionals (325 °C in RPBE), so that may be their error. Up to 400 °C the film is etched as WCl4 in only some functionals (350 to 400 °C in RPBE), so that may be their error. Whether the film grows up to 400 °C in rev-vdW-DF2 is reversed if a metal atom can join or leave the film with one halogen, as at a kink. In rev-vdW-DF2 at 250 to 400 °C a dose converts or removes nearly all of the main solid in the one layer within reach, so with a deeper reach it might go on. Near or below the simulated amounts of Cl* and Si*, DFT's layers rebuild the face or react, so their saturation is unsure, and a real face may go on reacting.", "rev-vdW-DF2": 573.0, "optB88-vdW": 548.0}, {"member": "SiCl4 and then H2", "note": "None up to 923 K in rev-vdW-DF2, r²SCAN+rVV10, optB88-vdW and RPBE. Near or below the simulated amounts of Cl*, DFT's layers rebuild the face or react, so their saturation is unsure, and a real face may go on reacting."}, {"member": "SiH2Cl2", "note": "None up to 923 K in r²SCAN+rVV10 and RPBE. With shared crowding, none. At 400 °C rev-vdW-DF2 favours solid WCl3 after WCl6, by 0.10 eV an atom. The model keeps such atoms on top, for another dose to remove, so a real film may be less pure, or that solid. Up to 400 °C the film is etched as WCl5 in only some functionals (325 °C in RPBE), so that may be their error. Up to 400 °C the film is etched as WCl4 in only some functionals (350 to 400 °C in RPBE), so that may be their error. Whether the film grows up to 400 °C in rev-vdW-DF2 is reversed if a metal atom can join or leave the film with one halogen, as at a kink. In rev-vdW-DF2 at 350 to 400 °C a dose converts or removes nearly all of the main solid in the one layer within reach, so with a deeper reach it might go on. Near or below the simulated amounts of Cl* and Si*, DFT's layers rebuild the face or react, so their saturation is unsure, and a real face may go on reacting.", "rev-vdW-DF2": 648.0, "optB88-vdW": 673.0}, {"member": "SiH2I2", "note": "None up to 923 K in r²SCAN+rVV10 and RPBE. With shared crowding, none. At 450 °C rev-vdW-DF2 favours solid WCl3 after WCl6, by 0.07 eV an atom. The model keeps such atoms on top, for another dose to remove, so a real film may be less pure, or that solid. At 450 °C in optB88-vdW the cycles don't settle, but swing, and their mean is given. Such swings need the model's uniform layer, and may not be real. In rev-vdW-DF2 at 400 °C a dose converts or removes nearly all of the main solid in the one layer within reach, so with a deeper reach it might go on. Near or below the simulated amounts of Cl*, I* and Si*, DFT's layers rebuild the face or react, so their saturation is unsure, and a real face may go on reacting.", "rev-vdW-DF2": 723.0, "optB88-vdW": 723.0}, {"member": "SiH3CH3", "note": "None up to 923 K in RPBE. With shared crowding, none. At 375 °C rev-vdW-DF2 favours solid WCl3 after WCl6, by 0.11 eV an atom; and SiC after SiH3CH3, by 0.77 eV an atom. The model keeps such atoms on top, for another dose to remove, so a real film may be less pure, or that solid. Up to 400 °C the film is etched as WCl5 in only some functionals (325 °C in RPBE), so that may be their error. Up to 400 °C the film is etched as WCl4 in only some functionals (350 to 400 °C in RPBE), so that may be their error. Whether the film grows up to 400 °C in rev-vdW-DF2 is reversed if a metal atom can join or leave the film with one halogen, as at a kink. In rev-vdW-DF2 at 300 to 400 °C a dose converts or removes nearly all of the main solid in the one layer within reach, so with a deeper reach it might go on. Near or below the simulated amounts of CHC*, Cl* and Si*, DFT's layers rebuild the face or react, so their saturation is unsure, and a real face may go on reacting.", "rev-vdW-DF2": 623.0, "r²SCAN+rVV10": 698.0, "optB88-vdW": 648.0}, {"member": "SiH3Cl", "note": "None up to 923 K in RPBE. With shared crowding, 748 K. At 350 °C rev-vdW-DF2 favours solid WCl3 after WCl6, by 0.12 eV an atom. The model keeps such atoms on top, for another dose to remove, so a real film may be less pure, or that solid. Up to 400 °C the film is etched as WCl4 in only some functionals (325 to 400 °C in RPBE), so that may be their error. Whether the film grows up to 400 °C in rev-vdW-DF2 is reversed if a metal atom can join or leave the film with one halogen, as at a kink. In rev-vdW-DF2 at 250 to 400 °C a dose converts or removes nearly all of the main solid in the one layer within reach, so with a deeper reach it might go on. Near or below the simulated amounts of Cl* and Si*, DFT's layers rebuild the face or react, so their saturation is unsure, and a real face may go on reacting.", "rev-vdW-DF2": 573.0, "r²SCAN+rVV10": 698.0, "optB88-vdW": 598.0}, {"member": "SiH3N(CH3)2", "note": "None up to 923 K in RPBE. With shared crowding, none. At 325 °C rev-vdW-DF2 favours solid WCl3 after WCl6, by 0.14 eV an atom. The model keeps such atoms on top, for another dose to remove, so a real film may be less pure, or that solid. Up to 400 °C the film is etched as WCl5 in only some functionals (325 °C in RPBE), so that may be their error. Up to 400 °C the film is etched as WCl4 in only some functionals (350 to 400 °C in RPBE), so that may be their error. Whether the film grows up to 400 °C in rev-vdW-DF2 is reversed if a metal atom can join or leave the film with one halogen, as at a kink. In rev-vdW-DF2 at 225 to 400 °C a dose converts or removes nearly all of the main solid in the one layer within reach, so with a deeper reach it might go on. Near or below the simulated amounts of Cl* and Si*, DFT's layers rebuild the face or react, so their saturation is unsure, and a real face may go on reacting.", "rev-vdW-DF2": 523.0, "r²SCAN+rVV10": 648.0, "optB88-vdW": 523.0}, {"member": "SiH4", "note": "None up to 923 K in RPBE. With shared crowding, none. At 375 °C rev-vdW-DF2 favours solid WCl3 after WCl6, by 0.11 eV an atom. The model keeps such atoms on top, for another dose to remove, so a real film may be less pure, or that solid. Up to 400 °C the film is etched as WCl5 in only some functionals (325 °C in RPBE), so that may be their error. Up to 400 °C the film is etched as WCl4 in only some functionals (350 to 400 °C in RPBE), so that may be their error. Whether the film grows up to 400 °C in rev-vdW-DF2 is reversed if a metal atom can join or leave the film with one halogen, as at a kink. In rev-vdW-DF2 at 250 to 400 °C a dose converts or removes nearly all of the main solid in the one layer within reach, so with a deeper reach it might go on. Near or below the simulated amounts of Cl* and Si*, DFT's layers rebuild the face or react, so their saturation is unsure, and a real face may go on reacting.", "rev-vdW-DF2": 623.0, "r²SCAN+rVV10": 698.0, "optB88-vdW": 648.0}, {"member": "SiH4 and then H2", "note": "None up to 923 K in RPBE. With shared crowding, none. At 375 °C rev-vdW-DF2 favours solid WCl3 after WCl6, by 0.11 eV an atom. The model keeps such atoms on top, for another dose to remove, so a real film may be less pure, or that solid. Up to 400 °C the film is etched as WCl5 in only some functionals (325 °C in RPBE), so that may be their error. Up to 400 °C the film is etched as WCl4 in only some functionals (350 to 400 °C in RPBE), so that may be their error. Whether the film grows up to 400 °C in rev-vdW-DF2 is reversed if a metal atom can join or leave the film with one halogen, as at a kink. In rev-vdW-DF2 at 250 to 400 °C a dose converts or removes nearly all of the main solid in the one layer within reach, so with a deeper reach it might go on. Near or below the simulated amounts of Cl* and Si*, DFT's layers rebuild the face or react, so their saturation is unsure, and a real face may go on reacting.", "rev-vdW-DF2": 623.0, "r²SCAN+rVV10": 698.0, "optB88-vdW": 648.0}, {"member": "SiHCl3 and then H2", "note": "None up to 923 K in rev-vdW-DF2, r²SCAN+rVV10, optB88-vdW and RPBE. Near or below the simulated amounts of Cl*, DFT's layers rebuild the face or react, so their saturation is unsure, and a real face may go on reacting."}], "agreement": {"margin": 25.0, "all methods": {"on_each_member's_sign": {"agree": 9, "disagree": 0}, "on_each_pair's_order": {"agree": 19, "disagree": 0, "too_close_to_tell": 17}}, "optB88-vdW against rev-vdW-DF2": {"on_each_member's_sign": {"agree": 9, "disagree": 0}, "on_each_pair's_order": {"agree": 26, "disagree": 0, "too_close_to_tell": 10}, "mean_difference": 13.9, "mean_absolute_difference_as_percent_of_the_mean_size": 3.2, "mean_absolute_difference_in_changes_between_members_as_percent_of_their_mean_size": 24.5}, "r²SCAN+rVV10 against rev-vdW-DF2": {"on_each_member's_sign": {"agree": 6, "disagree": 0}, "on_each_pair's_order": {"agree": 4, "disagree": 0, "too_close_to_tell": 11}, "mean_difference": 104.0, "mean_absolute_difference_as_percent_of_the_mean_size": 17.9, "mean_absolute_difference_in_changes_between_members_as_percent_of_their_mean_size": 67.6}}}, {"quantity": "the width of the film's window of self-limited growth up to 400 °C, in K (25 for each temperature in it)", "methods_and_checks": ["Our own mean-field simulations of thermal ALD on one face of the film, every 25 °C from 50 to 650 °C, with rate constants from plane-wave DFT: rev-vdW-DF2's structures and vibrations, and each functional's single points. Doses are 10 Pa of the precursor for 2 s and 100 Pa of each co-reactant for 10 s. optB88-vdW is close kin to rev-vdW-DF2, and RPBE has no dispersion, which can give a molecule a false barrier to landing. The model has only the film's own surface and buries free carbon only where a quantity says so, so it can miss the decomposition that ends a real window. It assumes that by-products never return, so that an uphill cycle can run, that a dose of Si or B limits itself, and that just one layer of a compound film can react in a cycle, and mixes freely. It also assumes that H and a co-reactant's own species don't crowd the precursor's, though in DFT's layers they do. Many windows rest on that, so a note gives rev-vdW-DF2's value with shared crowding where it differs. Each cycle has its own list of steps, whose choice can change a carbon-bearing precursor's growth hundreds of times, and decide whether there is any. A full layer can jam, since a step's products need their whole size in it, which can give a false lack of growth. Growth can be very sensitive to those sizes: making one residue 7% smaller cut one cycle's a hundredfold, and giving fragments that differ only in H their own sizes, in place of one, moved some onsets by over 200 K, in several functionals alike. Growth counts as the film's where it's near its composition, the precursor doesn't go on depositing with its residues, and no one foreign solid stays favoured, with over one atom a nm² of its foreign elements on the face, through all the doses (in unlimited growth, the precursor's) of the last cycle, or of most of the last ones where they swing. One usually is after some dose, so a real film may be impure. Growth doesn't count as self-limited where a longer dose of the precursor, or of a co-reactant with Al or Zn, was found to raise the deposit steeply, to several layers. All four functionals put every checked deposition from a halide, a carbonyl or RuO4 too far uphill, by about half of its enthalpy's mean size, so a lack of growth, or etching, may be false even where they agree. This model missed our pass mark against published processes (70% of each outcome right, and temperatures within 50 K, better than guessing their median and 75% in order). So did an earlier version, whose cases guided its changes. It ran at its own doses, on flat faces, and is fitted to no case, but wasn't built blind to any. Growth counted, self-limited or not, at any temperature that the paper tried, unless one foreign solid stayed favoured. The figures are rev-vdW-DF2's. Its new cases are too few for a pass. Of 6 processes that grew the metal, it grew it in 3, but all of those are just old cases with one more dose. In 6 that grew an oxide or a nitride, it grew no metal, but nothing else either. For 7 precursors, its temperatures of decomposition were a mean 219 K from the published ones (42% of the absolute temperature; +162 K with its sign), or 120 K (23%; +40 K) if their carbon can become graphite, against 85 K for guessing their median. Many of the published ones are only upper bounds, and one is disputed. On the old cases, which are no test of the changes, it grew the metal in 19 of the 24 that did (RPBE in 4, and rev-vdW-DF2 in 2 if every adsorbate crowds every other), and wrongly in 3 of the 11 that didn't. It was off by 78 K (16%; +58 K) in 18 lowest reported temperatures of growth, against 47 K for guessing, and by 267 K (50%; +255 K) in 8 of decomposition, or 126 K (24%; +37 K) with graphite, against 86 K. Temperatures outside 50 to 650 °C count as those ends, and without graphite 9 of the 15 precursors didn't decompose below 650 °C. Most of the processes that grew the metal burn the ligands of Ru, Rh or Ir, and none confirms the model's growth from a chloride, or of a silicide or an aluminide. The model also missed our pass mark on published processes for Co, Cu, Ni, Pt, W and four nitrides, with no silicide or aluminide among them. They were listed beforehand, but the model was then changed after runs on closely related cycles, and a few weren't calculated. In rev-vdW-DF2 it grew the metal in 13 of 15 that did (7 if every adsorbate crowds every other, and 4 in RPBE), though two of those were only a Cu precursor's own decomposition. The count stayed at 13 until more of nitrogen's steps were added, which made it 14, but that came after these results had been seen, so the gain is no test. It grew the metal in just 2 of 12 more that had been set aside as poorer tests. It grew a conducting nitride in 2 of 10 that did, and only from 450 °C. Of 28 that gave an oxide, another nitride or nothing, it wrongly grew the conductor in 11 (4 with that crowding), and nothing in 14. With O₂ or O₃ as the only co-reactant, all 12 processes of Co, Cu, Ni and W really gave oxides, but it gave the metal in 7. It was off by a mean 122 K (23% of the absolute temperature; +89 K with its sign) in 11 lowest reported temperatures of growth, most of all on the nitrides, against 79 K for guessing their median. In 11 temperatures of decomposition, many only bounds and none on Cu or Ni, it was off by 264 K (51%; +264 K), or 135 K (26%; +84 K) with graphite, against 66 K. Those figures count as 650 °C the 2 that didn't grow below that, and the 7 that didn't decompose (1 with graphite)."], "members": [{"member": "Si2H6", "note": "With shared crowding, 0 K. At 325 °C rev-vdW-DF2 favours solid WCl3 after WCl6, by 0.14 eV an atom. The model keeps such atoms on top, for another dose to remove, so a real film may be less pure, or that solid. Up to 400 °C the film is etched as WCl5 in only some functionals (325 °C in RPBE), so that may be their error. Up to 400 °C the film is etched as WCl4 in only some functionals (350 to 400 °C in RPBE), so that may be their error. Whether the film grows up to 400 °C in rev-vdW-DF2 is reversed if a metal atom can join or leave the film with one halogen, as at a kink. In rev-vdW-DF2 at 225 to 400 °C a dose converts or removes nearly all of the main solid in the one layer within reach, so with a deeper reach it might go on. Near or below the simulated amounts of Cl* and Si*, DFT's layers rebuild the face or react, so their saturation is unsure, and a real face may go on reacting.", "rev-vdW-DF2": 175.0, "r²SCAN+rVV10": 25.0, "optB88-vdW": 150.0, "RPBE": 0.0}, {"member": "Si3H8", "note": "With shared crowding, 0 K. At 350 °C rev-vdW-DF2 favours solid WCl3 after WCl6, by 0.12 eV an atom. The model keeps such atoms on top, for another dose to remove, so a real film may be less pure, or that solid. Up to 400 °C the film is etched as WCl5 in only some functionals (325 °C in RPBE), so that may be their error. Up to 400 °C the film is etched as WCl4 in only some functionals (350 to 400 °C in RPBE), so that may be their error. Whether the film grows up to 400 °C in rev-vdW-DF2 is reversed if a metal atom can join or leave the film with one halogen, as at a kink. In rev-vdW-DF2 at 250 to 400 °C a dose converts or removes nearly all of the main solid in the one layer within reach, so with a deeper reach it might go on. Near or below the simulated amounts of Cl* and Si*, DFT's layers rebuild the face or react, so their saturation is unsure, and a real face may go on reacting.", "rev-vdW-DF2": 125.0, "r²SCAN+rVV10": 0.0, "optB88-vdW": 150.0, "RPBE": 0.0}, {"member": "SiCl4 and then H2", "note": "Near or below the simulated amounts of Cl*, DFT's layers rebuild the face or react, so their saturation is unsure, and a real face may go on reacting.", "rev-vdW-DF2": 0.0, "r²SCAN+rVV10": 0.0, "optB88-vdW": 0.0, "RPBE": 0.0}, {"member": "SiH2Cl2", "note": "With shared crowding, 0 K. At 400 °C rev-vdW-DF2 favours solid WCl3 after WCl6, by 0.10 eV an atom. The model keeps such atoms on top, for another dose to remove, so a real film may be less pure, or that solid. Up to 400 °C the film is etched as WCl5 in only some functionals (325 °C in RPBE), so that may be their error. Up to 400 °C the film is etched as WCl4 in only some functionals (350 to 400 °C in RPBE), so that may be their error. Whether the film grows up to 400 °C in rev-vdW-DF2 is reversed if a metal atom can join or leave the film with one halogen, as at a kink. In rev-vdW-DF2 at 350 to 400 °C a dose converts or removes nearly all of the main solid in the one layer within reach, so with a deeper reach it might go on. Near or below the simulated amounts of Cl* and Si*, DFT's layers rebuild the face or react, so their saturation is unsure, and a real face may go on reacting.", "rev-vdW-DF2": 50.0, "r²SCAN+rVV10": 0.0, "optB88-vdW": 25.0, "RPBE": 0.0}, {"member": "SiH2I2", "note": "At 450 °C in optB88-vdW the cycles don't settle, but swing, and their mean is given. Such swings need the model's uniform layer, and may not be real. In rev-vdW-DF2 at 400 °C a dose converts or removes nearly all of the main solid in the one layer within reach, so with a deeper reach it might go on. Near or below the simulated amounts of Cl*, I* and Si*, DFT's layers rebuild the face or react, so their saturation is unsure, and a real face may go on reacting.", "rev-vdW-DF2": 0.0, "r²SCAN+rVV10": 0.0, "optB88-vdW": 0.0, "RPBE": 0.0}, {"member": "SiH3CH3", "note": "With shared crowding, 0 K. At 375 °C rev-vdW-DF2 favours solid WCl3 after WCl6, by 0.11 eV an atom; and SiC after SiH3CH3, by 0.77 eV an atom. The model keeps such atoms on top, for another dose to remove, so a real film may be less pure, or that solid. Up to 400 °C the film is etched as WCl5 in only some functionals (325 °C in RPBE), so that may be their error. Up to 400 °C the film is etched as WCl4 in only some functionals (350 to 400 °C in RPBE), so that may be their error. Whether the film grows up to 400 °C in rev-vdW-DF2 is reversed if a metal atom can join or leave the film with one halogen, as at a kink. In rev-vdW-DF2 at 300 to 400 °C a dose converts or removes nearly all of the main solid in the one layer within reach, so with a deeper reach it might go on. Near or below the simulated amounts of CHC*, Cl* and Si*, DFT's layers rebuild the face or react, so their saturation is unsure, and a real face may go on reacting.", "rev-vdW-DF2": 50.0, "r²SCAN+rVV10": 0.0, "optB88-vdW": 50.0, "RPBE": 0.0}, {"member": "SiH3Cl", "note": "With shared crowding, 0 K. At 350 °C rev-vdW-DF2 favours solid WCl3 after WCl6, by 0.12 eV an atom. The model keeps such atoms on top, for another dose to remove, so a real film may be less pure, or that solid. Up to 400 °C the film is etched as WCl4 in only some functionals (325 to 400 °C in RPBE), so that may be their error. Whether the film grows up to 400 °C in rev-vdW-DF2 is reversed if a metal atom can join or leave the film with one halogen, as at a kink. In rev-vdW-DF2 at 250 to 400 °C a dose converts or removes nearly all of the main solid in the one layer within reach, so with a deeper reach it might go on. Near or below the simulated amounts of Cl* and Si*, DFT's layers rebuild the face or react, so their saturation is unsure, and a real face may go on reacting.", "rev-vdW-DF2": 125.0, "r²SCAN+rVV10": 0.0, "optB88-vdW": 100.0, "RPBE": 0.0}, {"member": "SiH3N(CH3)2", "note": "With shared crowding, 0 K. At 325 °C rev-vdW-DF2 favours solid WCl3 after WCl6, by 0.14 eV an atom. The model keeps such atoms on top, for another dose to remove, so a real film may be less pure, or that solid. Up to 400 °C the film is etched as WCl5 in only some functionals (325 °C in RPBE), so that may be their error. Up to 400 °C the film is etched as WCl4 in only some functionals (350 to 400 °C in RPBE), so that may be their error. Whether the film grows up to 400 °C in rev-vdW-DF2 is reversed if a metal atom can join or leave the film with one halogen, as at a kink. In rev-vdW-DF2 at 225 to 400 °C a dose converts or removes nearly all of the main solid in the one layer within reach, so with a deeper reach it might go on. Near or below the simulated amounts of Cl* and Si*, DFT's layers rebuild the face or react, so their saturation is unsure, and a real face may go on reacting.", "rev-vdW-DF2": 175.0, "r²SCAN+rVV10": 50.0, "optB88-vdW": 175.0, "RPBE": 0.0}, {"member": "SiH4", "note": "With shared crowding, 0 K. At 375 °C rev-vdW-DF2 favours solid WCl3 after WCl6, by 0.11 eV an atom. The model keeps such atoms on top, for another dose to remove, so a real film may be less pure, or that solid. Up to 400 °C the film is etched as WCl5 in only some functionals (325 °C in RPBE), so that may be their error. Up to 400 °C the film is etched as WCl4 in only some functionals (350 to 400 °C in RPBE), so that may be their error. Whether the film grows up to 400 °C in rev-vdW-DF2 is reversed if a metal atom can join or leave the film with one halogen, as at a kink. In rev-vdW-DF2 at 250 to 400 °C a dose converts or removes nearly all of the main solid in the one layer within reach, so with a deeper reach it might go on. Near or below the simulated amounts of Cl* and Si*, DFT's layers rebuild the face or react, so their saturation is unsure, and a real face may go on reacting.", "rev-vdW-DF2": 75.0, "r²SCAN+rVV10": 0.0, "optB88-vdW": 50.0, "RPBE": 0.0}, {"member": "SiH4 and then H2", "note": "With shared crowding, 0 K. At 375 °C rev-vdW-DF2 favours solid WCl3 after WCl6, by 0.11 eV an atom. The model keeps such atoms on top, for another dose to remove, so a real film may be less pure, or that solid. Up to 400 °C the film is etched as WCl5 in only some functionals (325 °C in RPBE), so that may be their error. Up to 400 °C the film is etched as WCl4 in only some functionals (350 to 400 °C in RPBE), so that may be their error. Whether the film grows up to 400 °C in rev-vdW-DF2 is reversed if a metal atom can join or leave the film with one halogen, as at a kink. In rev-vdW-DF2 at 250 to 400 °C a dose converts or removes nearly all of the main solid in the one layer within reach, so with a deeper reach it might go on. Near or below the simulated amounts of Cl* and Si*, DFT's layers rebuild the face or react, so their saturation is unsure, and a real face may go on reacting.", "rev-vdW-DF2": 75.0, "r²SCAN+rVV10": 0.0, "optB88-vdW": 50.0, "RPBE": 0.0}, {"member": "SiHCl3 and then H2", "note": "Near or below the simulated amounts of Cl*, DFT's layers rebuild the face or react, so their saturation is unsure, and a real face may go on reacting.", "rev-vdW-DF2": 0.0, "r²SCAN+rVV10": 0.0, "optB88-vdW": 0.0, "RPBE": 0.0}], "agreement": {"margin": 25.0, "all methods but RPBE": {"on_each_member's_sign": {"agree": 1, "disagree": 0, "too_close_to_tell": 10}, "on_each_pair's_order": {"agree": 8, "disagree": 0, "too_close_to_tell": 47}}, "all methods": {"on_each_member's_sign": {"agree": 0, "disagree": 0, "too_close_to_tell": 11}, "on_each_pair's_order": {"agree": 0, "disagree": 0, "too_close_to_tell": 55}}, "r²SCAN+rVV10 against rev-vdW-DF2": {"on_each_member's_sign": {"agree": 1, "disagree": 0, "too_close_to_tell": 10}, "on_each_pair's_order": {"agree": 9, "disagree": 0, "too_close_to_tell": 46}, "mean_difference": -70.5, "mean_absolute_difference_as_percent_of_the_mean_size": 91.2, "mean_absolute_difference_in_changes_between_members_as_percent_of_their_mean_size": 84.7}, "optB88-vdW against rev-vdW-DF2": {"on_each_member's_sign": {"agree": 7, "disagree": 0, "too_close_to_tell": 4}, "on_each_pair's_order": {"agree": 39, "disagree": 0, "too_close_to_tell": 16}, "mean_difference": -9.09, "mean_absolute_difference_as_percent_of_the_mean_size": 17.6, "mean_absolute_difference_in_changes_between_members_as_percent_of_their_mean_size": 23.5}, "RPBE against rev-vdW-DF2": {"on_each_member's_sign": {"agree": 0, "disagree": 0, "too_close_to_tell": 11}, "on_each_pair's_order": {"agree": 0, "disagree": 0, "too_close_to_tell": 55}, "mean_difference": -77.3, "mean_absolute_difference_as_percent_of_the_mean_size": 100.0, "mean_absolute_difference_in_changes_between_members_as_percent_of_their_mean_size": 100.0}}}]}